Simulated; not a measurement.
{"formula": "Li2PdSe2", "space_group": "Cmc2_1", "property": "effective masses", "method": {"name": "r²SCAN without spin–orbit coupling or phonons, as the bare bands' conductivity masses, averaged over each edge's carriers at 300 K", "program": "The DFT code and BoltzTraP2 26.3.1"}, "notes": ["A carrier's mass is the harmonic mean over directions.", "The distance to the next band is the least at one k-point, among the states within 0.1 eV of the edge.", "Coordinates of k are in the reciprocal axes of the conventional cell."], "caution": "Some of these results are doubtful; see the notes after them.", "structure": {"cell": {"a": 3.669, "b": 8.917, "c": 11.981}, "sites": [["Li", "4a", 0, 0.0684, 0], ["Li", "4a", 0, 0.3453, 0.2556], ["Pd", "4a", 0, 0.3613, 0.8497], ["Se", "4a", 0, 0.0559, 0.2242], ["Se", "4a", 0, 0.2199, 0.4754]], "relaxed_in": "r²SCAN", "starting_structure": "a guess, made by putting other elements into another crystal's structure, and relaxing or resizing it with learned potentials"}, "values": {"electron_mass_mₑ": 0.45, "electron_masses_by_direction_mₑ": {"along a": 0.24, "along c": 0.47, "along b": 2.9}, "electron_density_of_states_mass_mₑ": 1.0, "effective_density_of_conduction_states_at_300_K_per_cm3": 2.7e+19, "conduction_bottom_at": "near k = (0.25, 0, 0)", "distance_to_the_next_conduction_band_eV": 0.68, "hole_mass_mₑ": 1.1, "hole_masses_by_direction_mₑ": {"along c": 0.7, "along a": 1.6, "along b": 1.8}, "hole_density_of_states_mass_mₑ": 1.2, "effective_density_of_valence_states_at_300_K_per_cm3": 3.3e+19, "valence_top_at": "zone-boundary point k = (0, 1, 0)", "distance_to_the_next_valence_band_eV": 0.09}, "ground_state": {"method": "r²SCAN", "program": "dft", "energy_above_hull_meV_per_atom": 70, "magnetic_order": "none"}, "notes_on_the_results": {"notes": ["The gap of these bands, 0.69 eV, is well under HSE06's with spin–orbit coupling, 1.34, so a light band's mass is probably too light.", "The remaining notes are on the crystal's structure and ground state.", "The crystal's relaxation moved far from the starting structure.", "At its size, the gap in r²SCAN is typically 20 to 40% too narrow, by our tests, and can be under half the real one."], "on_the_method": {"known_error": "These bands' gap is far from HSE06's, which our tests don't cover, and a light band's mass can then be off by a factor of two or more."}}, "run_times": {"this_property": ["r²SCAN single point with band energies (10 atoms, 120 k-points, bands at 60 k-points): 41 s on 4 vCPUs (Intel Xeon).", "r²SCAN single point with band energies, 5 runs (10 atoms, 120 k-points): from 12 s (bands at 320 k-points) to 41 s (bands at 285 k-points) on 16 vCPUs, summing to 2.2 min.", "BoltzTraP2, band interpolation and Boltzmann transport (10 atoms, 5 bands, 798 irreducible k-points): 26 s on 4 vCPUs (AMD EPYC).", "Together these used 40 vCPU-minutes."]}}